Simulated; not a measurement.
{"reaction": "Ru(cymene)(chd) + H → Ru(cyclo[C(CH(CH2)(CH3))CHCHC(CH3)CHCH])(chd) + H2", "what": "Abstraction in the gas: H takes H from C.", "abbreviations": {"cymene": "p-cymene, C10H14", "chd": "1,3-cyclohexadiene, C6H8"}, "about": "One reaction of two uncharged molecules in the gas. The first is a precursor for atomic layer or chemical vapour deposition, a fragment of one or the product of its earlier exchanges, and the other a co-reactant, etchant, by-product or radical that it may meet. Such reactions run where doses overlap, and are only analogues of those on a surface. The reaction was listed by rule, so the same pair may react faster in another way, and its molecules may never have been made. Each is taken as a monomer, though some, such as BH3 and many of Al's, dimerise. Formulas show which atoms are joined, and no multiple bonds.", "method": {"program": "PySCF 2.15.1, in Gaussian basis sets with density fitting. Elements beyond Kr have scalar-relativistic core potentials, and lighter ones no relativity.", "search": "The learned potential OrbMol-v2 searched each molecule's shapes, conformers and spins. It sought the path from random guesses with the bonds half made, and by drawing the free molecules together, and followed each saddle down on both sides. Isomers of one complex are taken to interconvert freely.", "structures": "The lowest few forms of each molecule and the lowest path's saddles were relaxed in ωB97X-D3(BJ), in def2-TZVP with def2-SVP on C and H. So were that path's intermediates, and the reactants' complex and the deepest one where the potential binds them by over 34 kJ/mol, in one whole spin. That functional also gave the harmonic vibrations (by finite differences), the dipoles, the Mayer bond orders and the Hirshfeld charges, whose free atoms are spherical, spin-restricted Hartree–Fock ones.", "energies": "Single points on those structures in def2-TZVPD, with no counterpoise correction. ωB97M-V is the main method, and each molecule has the spin that is lowest in it. Open shells are unrestricted, and so is a singlet saddle, pair's complex or molecule with a partly filled d shell, where ωB97X-D3(BJ) finds that lower. Those states were tested for stability only in that functional, from which the others start. The d⁰ molecules of Cr, Ru and Os were tested too, unless a doubt says otherwise, but are taken as open shells only where all four functionals prefer that by 8 kJ/mol or more, since exact exchange favours it. Other singlet molecules are restricted and untested. r²SCAN has no exact exchange, and usually puts barriers too low. Spin–orbit coupling is left out, but for the levels of free O, OH and halogen atoms, which are from separate first-order PBE0 runs in our DFT code.", "thermal_terms": "Ideal gases at 1 bar, of rigid rotors with unscaled harmonic vibrations, each in one conformer. The entropy of modes under about 100 cm⁻¹ is damped by Grimme's formula. All the methods share these terms.", "rates": "Transition-state theory from the free reactants over each saddle, with Eckart's tunnelling. That is in series with their meeting, as hard spheres 5 Å across, and with the products' parting, by detailed balance with such a meeting (or for a single product, with its falling apart at kT/h). They're forward rates, in the limit of high pressure, with any complex in a steady state. An error of 10 kJ/mol changes one eightfold at 300 °C. The shared entropies' error can be tenfold too, and isn't in the spread."}, "known_errors": ["Against measurements on small molecules, ωB97M-V missed three of our five marks. Its reaction enthalpies are off by 7 kJ/mol on average (8%) in 27 cases with no transition metal, which passed, and by 20 (24%) in 14 with one, which missed. Its 16 rates of abstraction are off threefold on average, which passed. Its 12 other rates are off twentyfold, and their changes between like cases by 106%, which missed. The worst are its only two of transition metals: Ti(NMe2)4 with NH3 is ten million times too slow, for no known reason, and Fe(CO)4 with H2, which changes spin, 20,000 times too fast. Its 20 activation energies are off by 7 kJ/mol (42%), which missed. In that order CCSD(T), which lacks that Ti case, is off by 6%, 16%, elevenfold, eightfold and 21%. Four more cases have no calculated rate. Nearly all the rates are of silanes and germanes, and none is of Mo, W, Ru, Rh or Ir, nor of an exchange between centres, a silylation, an addition to an oxo or a transfer of O.", "In 47 random cases with a rate, most of them small, a separate search from other random starts gave one over ten times higher in 1 (2%), by 300,000 times, and over ten times lower in 2.", "DFT refines only the potential's lowest saddle for a stage, unless that fails. "], "molecules": {"Ru(cymene)(chd)": {"spin": "singlet", "reacting_bonds": ["C–H 1.10 Å, order 0.97"], "charges_e": ["Ru +0.32", "C -0.12"], "dipole_D": 2.34, "symmetry_number": 1}, "H": {"spin": "doublet", "dipole_D": 0.0, "symmetry_number": 1}, "Ru(cyclo[C(CH(CH2)(CH3))CHCHC(CH3)CHCH])(chd)": {"spin": "doublet", "charges_e": ["Ru +0.32"], "dipole_D": 2.44, "symmetry_number": 1}, "H2": {"spin": "singlet", "reacting_bonds": ["H–H 0.76 Å, order 1.00"], "dipole_D": 0.0, "symmetry_number": 2}}, "reaction_enthalpy_at_298_K_kJ_mol": {"ωB97M-V": -7.8, "PW6B95-D3(BJ)": -11.1, "PBE0-D3(BJ)": -7.0, "r²SCAN-D4": -26.9, "range": "19.9 kJ/mol, 151% of their mean size", "signs": "agree"}, "of_which_zero_point_kJ_mol": -13.1, "reaction_entropy_at_298_K_J_mol_K": 25.4, "ωB97M-V_reaction_free_energy_at_1_bar_kJ_mol": {"100 °C": -17.4, "200 °C": -20.3, "300 °C": -23.4, "400 °C": -26.5}, "paths": [{"whole_spin": "doublet", "tries": 224, "path": "The lowest found. A lower one may exist.", "stages": [{"saddle_between": "the reactants' complex and the products' complex, by descents on the potential, whose saddle is like this one", "imaginary_mode_cm-1": "1375i", "enthalpy_over_the_free_reactants_at_298_K_kJ_mol": {"ωB97M-V": 38.6, "PW6B95-D3(BJ)": 30.3, "PBE0-D3(BJ)": 26.2, "r²SCAN-D4": 9.7, "range": "28.9 kJ/mol, 110% of their mean size", "signs": "agree"}, "of_which_zero_point_kJ_mol": -6.3, "entropy_at_298_K_J_mol_K": -95.1, "parting": ["C–H 1.40 Å, order 0.43"], "forming": ["H–H 0.93 Å, order 0.55"], "charge_on_the_first_reactants_atoms_e": 0.04, "spin_on_them": 0.62, "structure_Å": "Ru 0.00 0.00 0.00; C -3.23 0.83 -0.52; H -3.85 1.61 -0.99; H -3.55 0.73 0.53; H -3.42 -0.13 -1.03; C -1.77 1.19 -0.59; C -1.11 1.85 0.47; H -1.65 2.07 1.38; C 0.29 2.12 0.39; H 0.79 2.56 1.26; C 1.06 1.80 -0.76; C 2.54 2.13 -0.81; H 2.87 2.20 0.24; C 2.76 3.50 -1.47; H 3.83 3.76 -1.46; H 2.21 4.28 -0.94; H 2.42 3.48 -2.52; C 3.37 1.04 -1.45; H 4.46 1.21 -1.41; H 3.18 1.07 -2.84; H 3.08 0.01 -1.19; C 0.39 1.17 -1.85; H 0.94 0.88 -2.74; C -0.99 0.84 -1.75; H -1.46 0.28 -2.56; C 1.34 -1.30 0.99; H 2.41 -1.07 1.07; C 0.80 -1.95 -0.16; H 1.42 -2.25 -1.01; C -0.64 -2.03 -0.15; H -1.10 -2.35 -1.09; C -1.38 -2.49 1.10; H -1.34 -3.59 1.19; H -2.44 -2.23 0.99; C -0.78 -1.80 2.34; H -1.55 -1.22 2.87; H -0.40 -2.55 3.06; C 0.34 -0.86 1.92; H 0.70 -0.20 2.72; H 3.06 1.11 -3.76"}]}], "rates": {"°C": [100, 200, 300, 400], "log10_rate_constant_cm3_per_molecule_and_s": {"ωB97M-V": [-16.2, -15.1, -14.4, -13.8], "PW6B95-D3(BJ)": [-15.1, -14.2, -13.6, -13.2], "PBE0-D3(BJ)": [-14.5, -13.8, -13.3, -12.8], "r²SCAN-D4": [-12.3, -12.0, -11.8, -11.6], "range": [3.9, 3.1, 2.6, 2.2]}, "ωB97M-V_log10_chance_per_collision": [-7.6, -6.5, -5.8, -5.3], "ωB97M-V_limited_at_300_°C_by": "a saddle", "ωB97M-V_tunnelling_factor_at_the_highest_saddle": [3.9, 2.2, 1.7, 1.5]}, "run_times": ["search over shapes, conformers and spins, with the learned potential OrbMol-v2, 2 runs (38 to 39 atoms): 225 to 340 s each on 16 vCPUs (AMD EPYC, Intel Xeon).", "ωB97X-D3(BJ) relaxations and vibrations, and single points in four functionals, in PySCF, 2 runs (38 to 39 atoms): 14,735 to 19,474 s each on 16 vCPUs (AMD EPYC).", "ωB97X-D3(BJ) relaxations and vibrations, and single points in four functionals, in PySCF, 2 runs (1 to 2 atoms): 3 to 8 s each on 4 vCPUs (AMD EPYC).", "search over shapes, conformers and spins, with the learned potential OrbMol-v2 (2 atoms): 12 s on 4 vCPUs (Intel Xeon).", "search for a reaction's path, with the learned potential OrbMol-v2, 2 runs (40 atoms): 2,115 to 3,256 s each on 16 vCPUs (AMD EPYC).", "ωB97X-D3(BJ) saddle search and vibrations, and single points in four functionals, in PySCF (40 atoms): 15,265 s on 16 vCPUs (AMD EPYC).", "ωB97X-D3(BJ) relaxation of a complex, its vibrations, and single points in four functionals, in PySCF (40 atoms): 23,973 s on 16 vCPUs (AMD EPYC)."]}